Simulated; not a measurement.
{"series": "The size of Cu on a site of Hf in crystals with a gap, at the charge -1", "what_changes": "the host", "about": "These values are gathered from the members' own records, and the series may have further members that aren't given here. A pair of members is compared in the methods that have both. The methods disagree on it if two put it in opposite orders, each by more than any stated margin, and it's otherwise too close to tell if one is within that margin. Signs are counted likewise. A percentage is null where the mean size is within the margin. Agreement between methods doesn't show that they're right.", "quantities": [{"quantity": "the relaxation volume with the Fermi level tied to the valence band's edge, in Å³", "methods_and_checks": ["Plane-wave PAW DFT, from supercells' stresses, with each method on its own lattice. Against measurements, and as a share of their mean size, HSE06 missed the volumes of 12 dopants in Si, Ge, GaAs and diamond by 20% on average, the pressure shifts of 16 levels in Si, Ge, GaAs and InP by 19%, and the traceless dipoles of 6 defects in Si and diamond by 26%, with every clear sign right. Most of those levels' shifts are largely the band's own. No other host was checked, and so no oxide or nitride."], "members": [{"member": "monoclinic HfO2", "HSE06": -2.1, "DD-r²SCAN": -1.4, "r²SCAN": -1.2}, {"member": "polar Hf0.5Zr0.5O2 with its cations ordered", "HSE06": -1.2, "DD-r²SCAN": -1.5, "r²SCAN": -1.0}, {"member": "zircon-type HfSiO4", "HSE06": -1.6, "DD-r²SCAN": -2.6, "r²SCAN": -1.6}], "agreement": {"margin": 0.7, "all methods": {"on_each_member's_sign": {"agree": 3, "disagree": 0}, "on_each_pair's_order": {"agree": 0, "disagree": 0, "too_close_to_tell": 3}}, "DD-r²SCAN against HSE06": {"on_each_member's_sign": {"agree": 3, "disagree": 0}, "on_each_pair's_order": {"agree": 0, "disagree": 0, "too_close_to_tell": 3}, "mean_difference": -0.2, "mean_absolute_difference_as_percent_of_the_mean_size": 40.8, "mean_absolute_difference_in_changes_between_members_as_percent_of_their_mean_size": null}, "r²SCAN against HSE06": {"on_each_member's_sign": {"agree": 3, "disagree": 0}, "on_each_pair's_order": {"agree": 0, "disagree": 0, "too_close_to_tell": 3}, "mean_difference": 0.367, "mean_absolute_difference_as_percent_of_the_mean_size": 22.4, "mean_absolute_difference_in_changes_between_members_as_percent_of_their_mean_size": null}}}]}